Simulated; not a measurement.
{"property": "local vibrational modes of a defect", "host": "4H-SiC", "formula": "SiC", "defect": "N on a site of C paired with O on a site of C", "symbol": "N_C–O_C", "charge": "-1", "space_group_of_the_host": "P6_3mc", "series": ["Local modes of O on a site of C paired with another defect, in 4H-SiC", "Local modes of N_C–O_C in 4H-SiC, by charge", "Local modes of N_C–O_C(-1) across hosts"], "method": "Every value is calculated by DFT, and not measured, in the plane-wave PAW program VASP 6.6.1, and is in the meta-GGA r²SCAN unless it's under another method's name. The cell has 96 sites, on the lattice of r²SCAN in our DFT code, with one mean-value k-point, a cutoff of 500 eV and the PAW files C_GW_new, N_GW_new, O_GW_new and Si. Its charge has a uniform background, and its forces no correction for that. Each run began with a rough one in PBEsol, from neutral atoms, whose mismatch in charge can set off a BRMIX warning there. The form and spin that it starts from were the lowest at this charge in HSE06, in a search of many sites, shapes and spins in our DFT code, on an earlier build, in which this charge is stable for some Fermi levels. That leaves out states whose carrier spreads into the host's bands. Such a search misses a lower form in about 4% of cases. r²SCAN relaxed that start, and moved each light atom (O#1 and N#2) by ±0.02 Å along three axes. The other force constants began as the perfect supercell's in r²SCAN, with guessed springs for new bonds. Those that a local mode needs were then calculated, by further moves along it, until at least 95% of it lay along calculated moves. That analysis is by our own code. To compare methods, the screened hybrid HSE06 and the GGAs PBEsol and RPBE were each set to relax the defect in that cell, and to move it there along the highest of those modes, up to three (only the highest of a degenerate set), allowing for a small change in their shape. All keep that one lattice. Each method's own would change its values. There is no dispersion term, spin–orbit coupling, temperature or zero-point expansion of the lattice.", "lab_check": "For modes of heavier atoms, r²SCAN passed a check against 45 measured lines in semiconductors, with none in an oxide. It found no mode for one. Its harmonic values of the rest were 2.0% off on average and 9% at worst, and its changes between defects in one host were 8% off, with the right sign in 269 of the 270 that were over 3%. HSE06 was about 2% off, and PBEsol and RPBE 3 to 4% too low. Over both H and heavier atoms, 45 isotope shifts were 4.6% off. Most of the measured lines were read in abstracts, reviews and tables, and no mode in a gap of the host's bands was among them.", "known_error": "In 95 defects in oxides, nitrides and other crystals with wide gaps, a cell of about twice this size changed local modes by 0.5% on average and 2.6% at most, but for one that relaxed otherwise. A 2×2×2 k-mesh changed those of about 120 defects by 0.2% on average and 3% at most. Harder PAW files at 950 eV changed 115 defects' modes by 0.5% on average and 7% at most. Moving every atom changed three defects' by at most 0.2%. A mode near a band's edge can count as local in one cell and not in another, and one can be missed if it's weakly localised, above all in a gap, or if it lies mostly on a displaced neighbour. Under 1,000 cm⁻¹ HSE06's values, which come from its forces, are now and then rough. ", "definitions": "A local mode here lies outside the perfect crystal's phonon bands (over 1% above their top, or in a gap and 2.5% clear of them), and has at least 30% of its kinetic energy on the light atoms and their neighbours. The defect's other atoms may have modes of their own, which are given apart, and only where they were calculated and lie over 2% above the bands. The point group is that of the atoms within about 3 Å of the defect, to 0.05 Å. Modes that it makes degenerate are given as one, at their mean, since the cell's shape and its k-points can split them, and can lower the point group too. Wavenumbers are harmonic unless they're called anharmonic, and are for each element's commonest isotope. Whether a mode shows in infrared absorption or Raman scattering isn't calculated. A light atom's force constants and own wavenumbers are with every other atom held, along its three principal axes, and aren't lines of a spectrum. Its quartiles are those of the wavenumbers among which its kinetic energy along that axis is shared once all atoms move. Inside the host's bands these are rough, since they rest mostly on the perfect crystal's force constants, and are no sharp lines. A small v is a vacancy.", "structure_in_r²SCAN": {"shape": "One O lies between the sites, with 2 Si at 1.64 to 1.66 Å. One N lies 0.37 Å from a 4-fold site of C, with 3 Si at 1.75 to 1.79 Å. A 4-fold site of C is empty, 1.21 Å from the O and 3.41 Å from the N. Those two atoms are 2.46 Å apart. Of the host's other atoms, these have drawn together: Si–Si from 3.08 to 2.35 Å.", "point_group": "C1", "atoms_Å": {"O#1": "0.000 0.000 0.000", "N#2": "-0.628 -1.363 -1.950", "Si#3": "-0.536 1.325 -0.813", "Si#4": "1.045 -0.282 1.262", "Si#5": "-0.616 -1.098 -3.680", "Si#6": "-2.115 -1.937 -1.188", "Si#7": "0.882 -1.940 -1.175", "C#8": "-2.152 1.631 -1.736", "C#9": "0.982 -2.059 0.734"}, "largest_force_left_eV/Å": 0.009}, "electrons_in_r²SCAN": {"net_spin_μB": 0, "least_gap_within_one_spin_at_the_k_point_eV": 1.35, "energies_of_other_net_spins_above_it_unrelaxed_eV": {"2 μB": 1.27}}, "top_of_the_host's_phonon_bands_in_r²SCAN": "956 cm⁻¹, from the force constants of a perfect cell of 160 sites. Those lack the long-range field of the longest longitudinal optical waves, which may lie higher, or in a gap. Without that field a gap among the optical bands can also close, and a mode in it then isn't listed.", "local_modes": [{"r²SCAN_wavenumber_cm⁻¹": 1026, "degeneracy": 1, "lies": "7% above the host's phonon bands", "motion": "O#1 moves to and fro between Si#3 and Si#4, lengthening one distance as it shortens the other: an asymmetric stretch.", "shares_of_its_kinetic_energy": {"O#1": 0.59, "C#9": 0.21, "Si#3": 0.1, "Si#4": 0.04}, "moves_for_a_longest_of_1": {"O#1": "0.49 -0.66 0.57", "Si#3": "-0.12 0.24 -0.16", "Si#4": "-0.13 -0.02 -0.16", "C#8": "0.08 0.02 0.06", "C#9": "-0.35 0.57 -0.18"}, "changes_of_bonds_with_those_moves": {"O#1–Si#3": 1.28, "O#1–Si#4": -1.06}, "direction_of_O#1's_move": "55° from the c axis", "isotopes_in_r²SCAN": [{"change": "¹⁸O in place of ¹⁶O at O#1", "wavenumber_cm⁻¹": 995, "shift_cm⁻¹": -30.9}, {"change": "¹³C in place of ¹²C at C#9", "wavenumber_cm⁻¹": 1019, "shift_cm⁻¹": -7.0}], "by_method_cm⁻¹": {"r²SCAN": 1026, "HSE06": 1034, "PBEsol": 988, "RPBE": 991}, "methods'_range_as_%_of_their_mean": 4.6}, {"r²SCAN_wavenumber_cm⁻¹": 662, "degeneracy": 1, "lies": "in the gap between the host's phonon bands, from 627 to 740 cm⁻¹", "shares_of_its_kinetic_energy": {"Si#4": 0.14, "O#1": 0.13, "C#8": 0.12, "Si#3": 0.11, "Si#7": 0.04, "N#2": 0.04}, "moves_for_a_longest_of_1": {"O#1": "-0.34 -0.73 -0.47", "N#2": "-0.16 0.50 -0.02", "Si#3": "-0.10 0.60 -0.15", "Si#4": "0.48 -0.13 0.51", "Si#5": "0.06 0.05 -0.10", "Si#6": "-0.13 -0.17 0.04", "Si#7": "0.23 -0.32 0.03", "C#8": "-0.57 0.75 -0.32", "C#9": "0.08 -0.06 0.13"}, "changes_of_bonds_with_those_moves": {"O#1–Si#3": 0.84, "O#1–Si#4": 1.16, "N#2–Si#6": 0.22, "N#2–Si#7": 0.61}, "isotopes_in_r²SCAN": [{"change": "¹⁸O in place of ¹⁶O at O#1", "wavenumber_cm⁻¹": 657, "shift_cm⁻¹": -4.8}, {"change": "¹⁵N in place of ¹⁴N at N#2", "wavenumber_cm⁻¹": 661, "shift_cm⁻¹": -0.8}], "by_method_cm⁻¹": {"r²SCAN": 662, "HSE06": 668, "PBEsol": 644, "RPBE": 647}, "methods'_range_as_%_of_their_mean": 3.6}], "light_atoms_in_r²SCAN": [{"atom": "O#1", "neighbours_Å": {"Si#3": 1.645, "Si#4": 1.663}, "angle_between_them_°": 136, "principal_axes": [{"axis": "-0.50 0.62 -0.60", "force_constant_eV/Å²": 46.3, "own_wavenumber_cm⁻¹": 887, "quartiles_cm⁻¹": [830, 1030, 1030]}, {"axis": "0.40 0.78 0.48", "force_constant_eV/Å²": 12.7, "own_wavenumber_cm⁻¹": 465, "quartiles_cm⁻¹": [250, 380, 610]}, {"axis": "0.77 0.00 -0.64", "force_constant_eV/Å²": 5.22, "own_wavenumber_cm⁻¹": 298, "quartiles_cm⁻¹": [180, 270, 310]}]}, {"atom": "N#2", "neighbours_Å": {"Si#5": 1.75, "Si#6": 1.767, "Si#7": 1.792}, "principal_axes": [{"axis": "-0.10 -0.26 0.96", "force_constant_eV/Å²": 32.8, "own_wavenumber_cm⁻¹": 798, "quartiles_cm⁻¹": [790, 860, 910]}, {"axis": "0.99 0.04 0.11", "force_constant_eV/Å²": 28.8, "own_wavenumber_cm⁻¹": 747, "quartiles_cm⁻¹": [760, 780, 840]}, {"axis": "-0.07 0.96 0.26", "force_constant_eV/Å²": 11.0, "own_wavenumber_cm⁻¹": 462, "quartiles_cm⁻¹": [350, 450, 520]}]}], "bonds_by_method_Å": {"mean from O#1 to Si#3 and Si#4": {"r²SCAN": 1.654, "HSE06": 1.652, "PBEsol": 1.671, "RPBE": 1.673}, "mean from N#2 to Si#5, Si#6 and Si#7": {"r²SCAN": 1.77, "HSE06": 1.768, "PBEsol": 1.773, "RPBE": 1.776}}, "host_crystal": {"primitive_cell_Å": ["3.0779 0.0000 0.0000", "-1.5390 2.6655 0.0000", "0.0000 0.0000 10.0772"], "supercell_matrices": {"96 sites": [[4, 2, 0], [-2, 2, 0], [1, 2, 1]]}}, "run_times": ["r²SCAN relaxation, force constants and local modes, in VASP, in the small cell (96 atoms): 1,678 s on 16 vCPUs (Intel Xeon).", "HSE06 relaxation and displacements, in VASP, in the small cell (96 atoms): 1,299 s on 32 vCPUs (AMD EPYC).", "PBEsol relaxation and displacements, in VASP, in the small cell (96 atoms): 351 s on 16 vCPUs (AMD EPYC).", "RPBE relaxation and displacements, in VASP, in the small cell (96 atoms): 271 s on 16 vCPUs (Intel Xeon).", "r²SCAN single point at another spin, in VASP, in the small cell (96 atoms): 156 s on 16 vCPUs (AMD EPYC)."]}